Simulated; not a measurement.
{"property": "nucleation of a metal on a surface: a small cluster, flat against heaped", "metal": "Ti", "atoms": 5, "substrate": "bare monoclinic HfO₂(-111)", "series": ["Ti clusters on bare monoclinic HfO₂(-111), by the number of atoms", "Clusters of 5 atoms on bare monoclinic HfO₂(-111), by the metal", "Clusters of 5 Ti atoms, by the substrate"], "slab": "The slab was cut from the bulk crystal, with 3 trilayers, of which the lowest is held. Its back is bare and relaxed. Its cell has 108 atoms.", "method": "Plane-wave PAW DFT, with a dipole correction, a 2×2 k-mesh and 0.03 eV of Gaussian smearing, from which the energies are extrapolated to none. r²SCAN+rVV10 (cutoff 570 eV) chose the structures. PBEsol (510 eV) and rev-vdW-DF2 (510 eV) relaxed those again wherever they give a value, with no wider search. All are on r²SCAN+rVV10's lattice. In the DFT code each final energy had a search for lower electronic states with collinear spins, which doesn't try every magnetic order. There is no spin–orbit, zero-point or thermal term, and no vibrations were calculated. The free atom is in each method's lowest state, which needn't be the real atom's.", "search": "The learned potentials PET-MAD-S v1.6.0 and PET-OMat-S v1.0.0 (with D3) and a third one relaxed 530 random, grown and altered starts, and any that split or came within 4.3 Å of its periodic image was dropped. r²SCAN+rVV10 at 450 eV on a 1×1 k-mesh shifted off Γ began to relax 25 of their low structures, and went on with 7, of which 4 had the full settings. A potential also chose some of the relaxations' steps, but every structure here ends on DFT's own forces (at most 0.06 eV/Å, or 0.08 in the other relaxed methods). In PBEsol the lone adatom is a lower one, at another site or spin than the one that is printed, from a separate search for its diffusion in the same cell. The clusters had no such search, so that is left out of the agreement on the binding's sign.", "definitions": "A cluster is heaped if an atom sits on top of others, or stands over 1.2 Å above one and clearly further from the slab, so an upright one counts. Any other is called flat, and can be tilted, puckered or even three-dimensional. Either may be a saddle. One under which a bond of the slab has parted counts apart, as reacted. Reactions, alloying and defects weren't searched for. But for their difference, the energies are of the lower of flat and heaped, and a positive binding is a gain.", "known_errors": "This method missed our own marks against measurements. In r²SCAN+rVV10, dimers' binding on metals had a median error of 47% (0.09 eV; always guessing the measured median gives 34%), too strong in 6 of 14, with the right sign in 10 of 11 changes over 0.1 eV. Lone atoms' binding, nearly all on metals, had a median error of 26% (0.53 eV; always guessing the measured median gives 15%), too strong in 21 of 26, with the right sign in 48 of 62 changes over 0.1 eV. Whether the flat cluster of six is the lower gave the observed wetting in 50 of 59 pairs, and wrongly said 'wets' in 9 and 'does not wet' in 0, while guessing that metals alone are wetted gets 50. No nitride, silica or passivated face was among these. A search of twice the effort from another seed, on 25 random pairs of this sort, ended over 0.1 eV lower for 8 of 129 structures and as much higher for 1 (by at most 1.2 eV, or 11% of that one's binding against free atoms). It found 6 forms that the first hadn't, and missed 3. With a denser mesh (and a metal one layer thicker) or a wider sheet, the binding per atom of 12 clusters of four against free atoms moved by at most 0.09 eV (2%). Heaped less flat moved by at most 0.11 eV (10% of its mean size), but for one case whose new search missed the lowest heap, by 2.0 eV.", "doubts": ["Some of these results are doubtful; see the notes after them."], "note": "Its flat form's atoms differ in height by 1.1 Å, so that form isn't a level layer.", "energies_eV": {"heaped less flat, for the whole cluster (positive if flat is lower)": {"r²SCAN+rVV10": 0.06, "PBEsol": -0.21, "rev-vdW-DF2": -0.17}, "binding per atom, against lone adatoms": {"r²SCAN+rVV10": 0.87, "PBEsol": 1.32, "rev-vdW-DF2": 1.25}, "binding of the last atom, against a lone adatom": {"r²SCAN+rVV10": 1.04, "PBEsol": 1.5, "rev-vdW-DF2": 1.45}, "energy per atom over the bulk metal": {"r²SCAN+rVV10": 1.21, "PBEsol": 1.33, "rev-vdW-DF2": 1.25}, "binding per atom, against free atoms": {"r²SCAN+rVV10": 3.66, "PBEsol": 4.5, "rev-vdW-DF2": 4.13}, "binding against two clusters, of 3 and 2 atoms": {"r²SCAN+rVV10": 1.33, "PBEsol": 1.88, "rev-vdW-DF2": 1.79}}, "agreement_on_the_sign": {"heaped less flat, for the whole cluster (positive if flat is lower)": "the methods disagree", "binding per atom, against lone adatoms": "all 2 methods agree"}, "reacted_over_the_lowest_intact_in_r²SCAN+rVV10_eV": -0.02, "structures_in_r²SCAN+rVV10": {"surface_cell_ang": [[11.87, 0.0], [-4.94, 11.03]], "flat": {"shape": "planar", "raised_atoms": 0, "distances_between_neighbours_ang": [2.53, 2.69, 2.7, 2.79, 2.85, 2.94, 3.02], "each_atom's_nearest_in_the_slab_ang": ["O 2.00", "O 2.12, O 2.15", "O 2.03", "O 2.10, O 2.12", "O 1.95"], "heights_over_the_clean_slab's_highest_atom_but_H_ang": [1.22, 0.87, 1.39, 0.75, 1.82], "largest_move_of_a_slab_atom_but_H_ang": 0.32, "bader_charge_e": 2.22, "atoms'_Hirshfeld_moments_muB": [1.1, 1.9, -0.9, 0.9, 2.2], "moment_of_the_cell_muB": 6.0, "highest_filled_and_lowest_empty_level_on_the_mesh_from_the_vacuum_eV": [-3.39, -2.78], "binding_within_the_cluster_lifted_off_and_frozen_eV": 7.49, "binding_of_that_frozen_cluster_to_the_slab_eV": 10.82, "distance_to_its_periodic_image_ang": 7.0, "atoms_from_its_middle_ang": ["Ti 0.43 -0.86 0.01", "Ti -2.23 -1.84 -0.34", "Ti 0.72 1.65 0.18", "Ti -1.84 1.07 -0.46", "Ti 2.92 -0.02 0.61"], "nearest_slab_atoms_ang": ["O 3.78 -0.32 -1.11", "O 1.13 -1.42 -1.78", "O 1.10 2.63 -1.55", "O -1.99 3.07 -1.10", "O -2.07 0.88 -2.55", "O -2.48 -3.79 -1.14", "O -2.84 -1.54 -2.38", "Hf -0.83 -0.87 -2.60", "Hf -0.74 2.49 -2.69", "Hf 2.14 0.64 -2.12", "Hf -4.17 -3.15 -2.18", "Hf -4.08 0.23 -2.26", "O -5.27 -1.35 -1.66", "O -4.66 2.38 -1.73"]}, "heaped": {"shape": "three-dimensional", "raised_atoms": 1, "distances_between_neighbours_ang": [2.48, 2.53, 2.58, 2.58, 2.68, 2.92, 2.95, 3.0, 3.02], "each_atom's_nearest_in_the_slab_ang": ["O 2.11, O 2.16", "O 2.07", "O 2.02", "O 2.06, O 2.11", "O 4.27"], "heights_over_the_clean_slab's_highest_atom_but_H_ang": [0.75, 1.21, 1.4, 0.9, 3.02], "largest_move_of_a_slab_atom_but_H_ang": 0.29, "bader_charge_e": 1.74, "atoms'_Hirshfeld_moments_muB": [0.8, -1.0, -1.3, -0.3, 1.6], "moment_of_the_cell_muB": 0.0, "highest_filled_and_lowest_empty_level_on_the_mesh_from_the_vacuum_eV": [-3.36, -2.69], "binding_within_the_cluster_lifted_off_and_frozen_eV": 9.51, "binding_of_that_frozen_cluster_to_the_slab_eV": 8.73, "distance_to_its_periodic_image_ang": 8.7, "atoms_from_its_middle_ang": ["Ti -0.93 1.08 -0.71", "Ti 1.22 -0.88 -0.24", "Ti 1.38 1.69 -0.06", "Ti -1.13 -1.91 -0.55", "Ti -0.55 0.02 1.56"], "nearest_slab_atoms_ang": ["O 2.09 2.61 -1.72", "O -1.76 -1.55 -2.48", "O 2.21 -1.46 -1.97", "O -1.48 -3.82 -1.36", "O -0.90 3.08 -1.39", "O -1.05 0.87 -2.85", "Hf 0.24 -0.88 -2.84", "Hf 0.31 2.45 -2.97", "Hf -3.05 0.21 -2.55", "Hf -3.15 -3.20 -2.43", "Hf 3.26 0.53 -2.21", "O -3.60 2.33 -1.98"]}, "reacted": {"shape": "planar", "distances_between_neighbours_ang": [2.35, 2.54, 2.55, 2.75, 2.78, 2.91, 3.03], "each_atom's_nearest_in_the_slab_ang": ["O 1.88, O 1.91", "O 2.10", "O 2.09, O 2.13", "O 2.20", "O 2.05, O 2.16"], "heights_over_the_clean_slab's_highest_atom_but_H_ang": [0.96, 1.07, 0.87, 1.5, 0.79], "slab_bonds_parted": {"Hf–O": 2}, "largest_move_of_a_slab_atom_but_H_ang": 1.8, "bader_charge_e": 2.6, "atoms'_Hirshfeld_moments_muB": [0.7, 1.0, -1.7, 0.3, -0.4], "moment_of_the_cell_muB": 0.0, "highest_filled_and_lowest_empty_level_on_the_mesh_from_the_vacuum_eV": [-3.6, -2.91], "distance_to_its_periodic_image_ang": 7.1, "atoms_from_its_middle_ang": ["Ti 2.72 -0.66 -0.08", "Ti 0.96 1.49 0.03", "Ti -2.14 -1.49 -0.16", "Ti 0.03 -0.83 0.46", "Ti -1.57 1.49 -0.25"], "nearest_slab_atoms_ang": ["O 1.62 -2.17 -0.27", "O 4.18 0.08 -1.07", "O -1.60 3.43 -0.91", "O -2.49 -1.17 -2.20", "O 1.49 2.96 -1.37", "O -2.13 -3.46 -0.98", "O -1.75 1.28 -2.40", "Hf 2.65 1.15 -2.16", "Hf -3.82 -2.80 -2.01", "Hf -0.52 -0.43 -2.29", "Hf -0.35 2.84 -2.51", "O 4.01 -2.52 -2.01", "Hf -3.73 0.61 -2.13", "O -4.91 -0.98 -1.52", "O -4.27 2.72 -1.54", "Hf 1.98 -3.21 -1.99", "O 0.81 1.04 -3.21"]}}, "lone_adatom": {"binding_against_the_free_atom_eV": {"r²SCAN+rVV10": 2.79, "PBEsol": 3.18, "rev-vdW-DF2": 2.89}, "in_r²SCAN+rVV10": {"each_atom's_nearest_in_the_slab_ang": ["O 2.00, O 2.15"], "heights_over_the_clean_slab's_highest_atom_but_H_ang": [0.76], "largest_move_of_a_slab_atom_but_H_ang": 0.23, "bader_charge_e": 0.69, "atoms'_Hirshfeld_moments_muB": [2.7], "moment_of_the_cell_muB": 4.0, "highest_filled_and_lowest_empty_level_on_the_mesh_from_the_vacuum_eV": [-3.44, -2.42]}}, "free_atom's_unpaired_electrons": {"r²SCAN+rVV10": 4.0, "PBEsol": 4.0, "rev-vdW-DF2": 3.5, "HSE06+D3(BJ)": 2.0}, "bulk_metal_cohesive_energy_eV": {"r²SCAN+rVV10": 4.88, "PBEsol": 5.82, "rev-vdW-DF2": 5.38}, "clean_slab_in_r²SCAN+rVV10": {"band_edges_from_the_vacuum_on_a_2x2_mesh_through_Gamma_eV": [-6.84, -2.35]}, "other_runs": "Those of the lone adatom, the clean slab and the other references are in this pair's record of two atoms, and each smaller cluster's in its own.", "notes_on_the_results": {"doubts": ["With 1 and 2 Ti a reacted structure lies lower in r²SCAN+rVV10, so the intact ones that the energies use are only metastable."]}, "run_times": ["relaxations with a learned potential, and not DFT, 5 runs (113 atoms): 2 to 29 s each on one shared H100.", "search for a cluster's structures on the learned potential PET-MAD-S v1.6.0 (113 atoms): 1,129 s on 8 vCPUs (AMD EPYC).", "search for a cluster's structures on the learned potential PET-OMat-S v1.0.0 (113 atoms): 421 s on 8 vCPUs (Intel Xeon).", "r²SCAN+rVV10 points of a first look at a cluster, in the DFT code, 16 runs (113 atoms): 336 to 1,207 s each on 8 vCPUs (AMD EPYC, Intel Xeon).", "r²SCAN+rVV10 points of a first look at a cluster (first steps chosen on PET-MAD-S v1.6.0, corrected to them), in the DFT code, 5 runs (113 atoms): 323 to 792 s each on 8 vCPUs (AMD EPYC, Intel Xeon).", "r²SCAN+rVV10 points of a first look at a cluster (first steps chosen on PET-OMat-S v1.0.0, corrected to them), in the DFT code, 4 runs (113 atoms): 345 to 912 s each on 8 vCPUs (AMD EPYC).", "r²SCAN+rVV10 points that relax a cluster (first steps chosen on PET-OMat-S v1.0.0, corrected to them), in the DFT code, 2 runs (113 atoms): 1,232 to 1,445 s each on 8 vCPUs (Intel Xeon).", "r²SCAN+rVV10 points that relax a cluster, in the DFT code, 3 runs (113 atoms): 1,462 to 1,810 s each on 8 vCPUs (Intel Xeon).", "r²SCAN+rVV10 points that relax a cluster (first steps chosen on PET-MAD-S v1.6.0, corrected to them), in the DFT code, 2 runs (113 atoms): 967 to 1,666 s each on 8 vCPUs (Intel Xeon).", "r²SCAN+rVV10 points that relax a cluster, with the search for lower states (first steps chosen on PET-OMat-S v1.0.0, corrected to them), in the DFT code, 2 runs (113 atoms): 4,272 to 4,732 s each on 16 vCPUs (AMD EPYC, Intel Xeon 6975P-C).", "r²SCAN+rVV10 points that relax a cluster, with the search for lower states, in the DFT code, 3 runs (113 atoms): 6,181 to 11,246 s each on 16 vCPUs (AMD EPYC, Intel Xeon, Intel Xeon 6975P-C).", "r²SCAN+rVV10 points that relax a cluster, with the search for lower states (first steps chosen on PET-MAD-S v1.6.0, corrected to them), in the DFT code (113 atoms): 8,465 s on 16 vCPUs (AMD EPYC).", "PBEsol points that relax a cluster, with the search for lower states, in the DFT code (113 atoms): 1,097 s on 16 vCPUs (AMD EPYC).", "rev-vdW-DF2 points that relax a cluster, with the search for lower states, in the DFT code (113 atoms): 2,271 s on 16 vCPUs (Intel Xeon).", "r²SCAN+rVV10 single points of a cluster lifted off its slab, with the search for lower states, in the DFT code, 2 runs (5 atoms): 1,900 to 1,938 s each on 8 vCPUs (Intel Xeon).", "PBEsol points that relax a cluster, with the search for lower states (first steps chosen on PET-MAD-S v1.6.0, corrected to them), in the DFT code (113 atoms): 2,553 s on 16 vCPUs (Intel Xeon).", "rev-vdW-DF2 points that relax a cluster, with the search for lower states (first steps chosen on PET-MAD-S v1.6.0, corrected to them), in the DFT code (113 atoms): 1,563 s on 16 vCPUs (Intel Xeon)."]}